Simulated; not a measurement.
{"series": "Wet etching by OH⁻, with 1 further water molecule: Si–OSiH₃, with F or OSiH₃ on the centre", "what_changes": "the number of OSiH₃ groups on the centre", "about": "These values are gathered from the members' own records, and the series may have further members that aren't given here. A pair of members is compared in the methods that have both. The methods disagree on it if two put it in opposite orders, each by more than any stated margin, and it's otherwise too close to tell if one is within that margin. Signs are counted likewise. A percentage is null where the mean size is within the margin. Agreement between methods doesn't show that they're right.", "quantities": [{"quantity": "the free-energy barrier at 25 °C, in kJ/mol, as the largest rise from the separate reactants, their complex or an intermediate", "methods_and_checks": ["Each cluster is a free molecule, whose name gives the bond that breaks after a dash, or as atoms 1 and 2 of its SMILES, and one step's rate isn't a film's etch rate. The functionals' values are def2-TZVPD single points by PySCF 2.15.1, in SMD water unless another continuum is named, on B3LYP-D4's structures, which a learned potential proposed, and with B3LYP-D4's vibrations. Any CCSD(T) is Psi4 1.11's DLPNO, with MP2's correction to the basis limit and ωB97M-V's solvation. The separate reactants are the cluster alone, and the etchant with its waters, each at 1 mol/L but for water, which is pure. Every method's barrier is along the path whose top is the lowest found by ωB97M-V, though it may start from a minimum beside that path, and every method's highest free energy is on that same path, which needn't be the lowest by the other methods. These calculations missed their check against measurements. ωB97M-V's barriers are 13 kJ/mol (17%) off on average for molecules in water, and order 49 of 53 clearly different pairs rightly, but its differences are about as far off as the measured ones are large. Against films' etch rates it's 27 kJ/mol (30%) off for Si, Ge and their compounds, and 44 (54%) too low for metals' oxides. It orders only 24 of 35 clear pairs of films rightly, and wrongly makes nitride faster than silica in dilute HF, and Ge slower than Si in H₂O₂.", "The continuum alone hydrates a small ion too weakly, so with few waters the separate reactants lie too high, by tens of kJ/mol where there are none, and the levels above them are too low. The barrier can still be much higher, with so little water to carry a proton or hydrate the group that leaves.", "Water's own path also runs in such a bath, so a barrier above water's doesn't mean that this etchant slows the step."], "members": [{"member": "SiF₃–OSiH₃", "note": "Associative.", "ωB97M-V": 86.1, "PBE0-D3(BJ)": 78.9, "r²SCAN-D4": 77.2, "LC-ωPBE-D3(BJ)": 89.8, "CCSD(T)": 84.3, "ωB97M-V in C-PCM": 84.7}, {"member": "Si(OSiH₃)F₂–OSiH₃", "note": "Associative.", "ωB97M-V": 65.0, "PBE0-D3(BJ)": 59.1, "r²SCAN-D4": 59.4, "LC-ωPBE-D3(BJ)": 67.7, "CCSD(T)": 63.3, "ωB97M-V in C-PCM": 63.5}], "agreement": {"margin": 4.0, "all methods": {"on_each_member's_sign": {"agree": 2, "disagree": 0}, "on_each_pair's_order": {"agree": 1, "disagree": 0}}, "PBE0-D3(BJ) against ωB97M-V": {"on_each_member's_sign": {"agree": 2, "disagree": 0}, "on_each_pair's_order": {"agree": 1, "disagree": 0}, "mean_difference": -6.55, "mean_absolute_difference_as_percent_of_the_mean_size": 8.7, "mean_absolute_difference_in_changes_between_members_as_percent_of_their_mean_size": 6.2}, "r²SCAN-D4 against ωB97M-V": {"on_each_member's_sign": {"agree": 2, "disagree": 0}, "on_each_pair's_order": {"agree": 1, "disagree": 0}, "mean_difference": -7.25, "mean_absolute_difference_as_percent_of_the_mean_size": 9.6, "mean_absolute_difference_in_changes_between_members_as_percent_of_their_mean_size": 15.6}, "LC-ωPBE-D3(BJ) against ωB97M-V": {"on_each_member's_sign": {"agree": 2, "disagree": 0}, "on_each_pair's_order": {"agree": 1, "disagree": 0}, "mean_difference": 3.2, "mean_absolute_difference_as_percent_of_the_mean_size": 4.2, "mean_absolute_difference_in_changes_between_members_as_percent_of_their_mean_size": 4.7}, "CCSD(T) against ωB97M-V": {"on_each_member's_sign": {"agree": 2, "disagree": 0}, "on_each_pair's_order": {"agree": 1, "disagree": 0}, "mean_difference": -1.75, "mean_absolute_difference_as_percent_of_the_mean_size": 2.3, "mean_absolute_difference_in_changes_between_members_as_percent_of_their_mean_size": 0.5}, "ωB97M-V in C-PCM against ωB97M-V": {"on_each_member's_sign": {"agree": 2, "disagree": 0}, "on_each_pair's_order": {"agree": 1, "disagree": 0}, "mean_difference": -1.45, "mean_absolute_difference_as_percent_of_the_mean_size": 1.9, "mean_absolute_difference_in_changes_between_members_as_percent_of_their_mean_size": 0.5}}}, {"quantity": "the path's highest free energy above the separate reactants at 25 °C, in kJ/mol", "methods_and_checks": ["Each cluster is a free molecule, whose name gives the bond that breaks after a dash, or as atoms 1 and 2 of its SMILES, and one step's rate isn't a film's etch rate. The functionals' values are def2-TZVPD single points by PySCF 2.15.1, in SMD water unless another continuum is named, on B3LYP-D4's structures, which a learned potential proposed, and with B3LYP-D4's vibrations. Any CCSD(T) is Psi4 1.11's DLPNO, with MP2's correction to the basis limit and ωB97M-V's solvation. The separate reactants are the cluster alone, and the etchant with its waters, each at 1 mol/L but for water, which is pure. Every method's barrier is along the path whose top is the lowest found by ωB97M-V, though it may start from a minimum beside that path, and every method's highest free energy is on that same path, which needn't be the lowest by the other methods. These calculations missed their check against measurements. ωB97M-V's barriers are 13 kJ/mol (17%) off on average for molecules in water, and order 49 of 53 clearly different pairs rightly, but its differences are about as far off as the measured ones are large. Against films' etch rates it's 27 kJ/mol (30%) off for Si, Ge and their compounds, and 44 (54%) too low for metals' oxides. It orders only 24 of 35 clear pairs of films rightly, and wrongly makes nitride faster than silica in dilute HF, and Ge slower than Si in H₂O₂.", "The continuum alone hydrates a small ion too weakly, so with few waters the separate reactants lie too high, by tens of kJ/mol where there are none, and the levels above them are too low. The barrier can still be much higher, with so little water to carry a proton or hydrate the group that leaves.", "Water's own path also runs in such a bath, so a barrier above water's doesn't mean that this etchant slows the step."], "members": [{"member": "SiF₃–OSiH₃", "ωB97M-V": 28.4, "PBE0-D3(BJ)": 30.8, "r²SCAN-D4": 26.5, "LC-ωPBE-D3(BJ)": 31.6, "CCSD(T)": 30.5, "ωB97M-V in C-PCM": 31.7}, {"member": "Si(OSiH₃)F₂–OSiH₃", "ωB97M-V": 20.9, "PBE0-D3(BJ)": 27.5, "r²SCAN-D4": 18.7, "LC-ωPBE-D3(BJ)": 27.9, "CCSD(T)": 27.9, "ωB97M-V in C-PCM": 13.9}], "agreement": {"margin": 4.0, "all methods": {"on_each_member's_sign": {"agree": 2, "disagree": 0}, "on_each_pair's_order": {"agree": 0, "disagree": 0, "too_close_to_tell": 1}}, "PBE0-D3(BJ) against ωB97M-V": {"on_each_member's_sign": {"agree": 2, "disagree": 0}, "on_each_pair's_order": {"agree": 0, "disagree": 0, "too_close_to_tell": 1}, "mean_difference": 4.5, "mean_absolute_difference_as_percent_of_the_mean_size": 18.3, "mean_absolute_difference_in_changes_between_members_as_percent_of_their_mean_size": 56.0}, "r²SCAN-D4 against ωB97M-V": {"on_each_member's_sign": {"agree": 2, "disagree": 0}, "on_each_pair's_order": {"agree": 1, "disagree": 0}, "mean_difference": -2.05, "mean_absolute_difference_as_percent_of_the_mean_size": 8.3, "mean_absolute_difference_in_changes_between_members_as_percent_of_their_mean_size": 4.0}, "LC-ωPBE-D3(BJ) against ωB97M-V": {"on_each_member's_sign": {"agree": 2, "disagree": 0}, "on_each_pair's_order": {"agree": 0, "disagree": 0, "too_close_to_tell": 1}, "mean_difference": 5.1, "mean_absolute_difference_as_percent_of_the_mean_size": 20.7, "mean_absolute_difference_in_changes_between_members_as_percent_of_their_mean_size": 50.7}, "CCSD(T) against ωB97M-V": {"on_each_member's_sign": {"agree": 2, "disagree": 0}, "on_each_pair's_order": {"agree": 0, "disagree": 0, "too_close_to_tell": 1}, "mean_difference": 4.55, "mean_absolute_difference_as_percent_of_the_mean_size": 18.5, "mean_absolute_difference_in_changes_between_members_as_percent_of_their_mean_size": 65.3}, "ωB97M-V in C-PCM against ωB97M-V": {"on_each_member's_sign": {"agree": 2, "disagree": 0}, "on_each_pair's_order": {"agree": 1, "disagree": 0}, "mean_difference": -1.85, "mean_absolute_difference_as_percent_of_the_mean_size": 20.9, "mean_absolute_difference_in_changes_between_members_as_percent_of_their_mean_size": 137.3}}}]}